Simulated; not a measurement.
{"series": "Adsorption of compounds of Ta on hydroxylated wurtzite ZnO(0001), with 5.6 bridging OH per nm²", "what_changes": "the ligands", "about": "These values are gathered from the members' own records, and the series may have further members that aren't given here. A pair of members is compared in the methods that have both. The methods disagree on it if two put it in opposite orders, each by more than any stated margin, and it's otherwise too close to tell if one is within that margin. Signs are counted likewise. A percentage is null where the mean size is within the margin. Agreement between methods doesn't show that they're right.", "quantities": [{"quantity": "adsorption energy, in eV", "methods_and_checks": ["Plane-wave PAW DFT, with one adsorbate in a periodic slab's cell. A learned potential proposed the poses, r²SCAN+rVV10 relaxed the best, and the other functionals took its lowest structure, which they relaxed again on metals and left as it was elsewhere, so another form may be lower in them. Each value is for the lowest structure found in which the adsorbate stays whole, counted from the clean slab and the free adsorbate, and is negative for binding. A member that reacted in every start, or in effect in its lowest structure, is missing. Reactions weren't searched for and no barrier was calculated, so a member with no remark on a lower product may be only metastable too. Members can also differ in their cell, as each one's coverage shows, and unlike surfaces in their slab's thickness and in how fully they're ended."], "members": [{"member": "TaCl5", "note": "0.9 per nm²; Ta bonded to the surface's O at 1.81 Å, with 6 Zn–O and 1 O–H bonds of the slab opened; the search also met a lower product of a reaction, at -4.99 eV in r²SCAN+rVV10; its class is unchecked against measurements", "r²SCAN+rVV10": -4.15, "rev-vdW-DF2": -3.67, "RPBE-D3": -3.8, "HSE06-D3": -4.49, "ωB97M-V": -4.27}, {"member": "Ta(NMe2)5", "note": "0.9 per nm²; Ta bonded to the surface's O at 2.05 Å, with 6 Zn–O bonds of the slab opened; its class is unchecked against measurements", "r²SCAN+rVV10": -2.24, "rev-vdW-DF2": -1.71, "RPBE-D3": -2.26, "HSE06-D3": -2.29, "ωB97M-V": -2.24}, {"member": "Ta(NtBu)(NEt2)3", "note": "0.7 per nm²; Ta bonded to the surface's O at 2.19 Å, with 1 Ta–N bond much stretched, with 3 Zn–O bonds of the slab opened; its class is unchecked against measurements; its own record has a doubt", "r²SCAN+rVV10": -2.35, "rev-vdW-DF2": -1.76, "RPBE-D3": -2.38, "HSE06-D3": -2.34, "ωB97M-V": -2.44}], "agreement": {"margin": 0.05, "all methods": {"on_each_member's_sign": {"agree": 3, "disagree": 0}, "on_each_pair's_order": {"agree": 2, "disagree": 0, "too_close_to_tell": 1}}, "rev-vdW-DF2 against r²SCAN+rVV10": {"on_each_member's_sign": {"agree": 3, "disagree": 0}, "on_each_pair's_order": {"agree": 2, "disagree": 0, "too_close_to_tell": 1}, "mean_difference": 0.533, "mean_absolute_difference_as_percent_of_the_mean_size": 18.3, "mean_absolute_difference_in_changes_between_members_as_percent_of_their_mean_size": 5.8}, "RPBE-D3 against r²SCAN+rVV10": {"on_each_member's_sign": {"agree": 3, "disagree": 0}, "on_each_pair's_order": {"agree": 3, "disagree": 0}, "mean_difference": 0.1, "mean_absolute_difference_as_percent_of_the_mean_size": 4.6, "mean_absolute_difference_in_changes_between_members_as_percent_of_their_mean_size": 19.9}, "HSE06-D3 against r²SCAN+rVV10": {"on_each_member's_sign": {"agree": 3, "disagree": 0}, "on_each_pair's_order": {"agree": 2, "disagree": 0, "too_close_to_tell": 1}, "mean_difference": -0.127, "mean_absolute_difference_as_percent_of_the_mean_size": 4.6, "mean_absolute_difference_in_changes_between_members_as_percent_of_their_mean_size": 18.3}, "ωB97M-V against r²SCAN+rVV10": {"on_each_member's_sign": {"agree": 3, "disagree": 0}, "on_each_pair's_order": {"agree": 3, "disagree": 0}, "mean_difference": -0.07, "mean_absolute_difference_as_percent_of_the_mean_size": 2.4, "mean_absolute_difference_in_changes_between_members_as_percent_of_their_mean_size": 6.3}}}]}